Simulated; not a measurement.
{"formula": "SrY2H8", "space_group": "Immm", "property": "Bader charges", "method": {"name": "r²SCAN, with Bader's analysis of the density", "program": "our DFT code", "known_error": "In our tests on over 100 crystals, our DFT code's and VASP's mean charges of an element differed by 0.01 e in the median, and by about 0.3 e at most, in perchlorates, where our DFT code's match a calculation with all the electrons."}, "notes": ["Sites are numbered by element in the order of the structure's list, and are given only where an element's atoms differ by 0.05 e or more.", "A Bader charge is not an oxidation state: in a salt it's usually smaller, and in an alloy it also counts how the atoms share the space.", "Our own script averages the atoms' charges, and gives any maximum of the density on a bond between two like atoms of a non-metal or metalloid to those atoms.", "The remaining notes are on the crystal's structure and ground state.", "The gap in r²SCAN is typically 20 to 30% too narrow, by our tests."], "values": {"mean_charges_e": {"Sr": 1.45, "Y": 1.97, "H": -0.67}, "charges_of_unlike_sites_e": {"H1": -0.69, "H2": -0.62, "H3": -0.69}, "mean_basin_volumes_Å3": {"Sr": 16.7, "Y": 14.0, "H": 8.6}}, "structure": {"cell": {"a": 3.69, "b": 5.481, "c": 11.204}, "sites": [["Sr", "2a", 0, 0, 0], ["Y", "4i", 0, 0, 0.3204], ["H", "4h", 0, 0.1999, 0.5], ["H", "4j", 0.5, 0, 0.1735], ["H", "8l", 0, 0.2813, 0.1633]], "relaxed_in": "r²SCAN", "starting_structure": "a guess, made by putting other elements into a known structure and scaling its cell"}, "ground_state": {"method": "r²SCAN", "program": "our DFT code", "energy_above_hull_meV_per_atom": 35, "magnetic_order": "none"}, "run_times": {"this_property": ["Our DFT code, r²SCAN single point with Bader charges (11 atoms, 320 k-points): 12 s on 4 vCPUs (Intel Xeon)."]}}